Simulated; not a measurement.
{"series": "Mg clusters on monolayer 1T-SnS₂", "what_changes": "the number of atoms", "about": "These values are gathered from the members' own records, and the series may have further members that aren't given here. A pair of members is compared in the methods that have both. The methods disagree on it if two put it in opposite orders, each by more than any stated margin, and it's otherwise too close to tell if one is within that margin. Signs are counted likewise. A percentage is null where the mean size is within the margin. Agreement between methods doesn't show that they're right.", "quantities": [{"quantity": "energy per atom over the bulk metal, in eV", "methods_and_checks": ["Slab DFT in our DFT code, on the lowest flat and heaped clusters that a search with learned potentials and DFT found. Each semilocal method relaxed those, and any hybrid's or VASP's values are single points. A positive binding is a gain. One that breaks or much stretches a bond of the slab counts as reacted, and is used only where no other was found, or where most clusters react. A cluster is heaped if an atom sits on top of others, or stands over 1.2 Å above one and clearly further from the slab, so an upright one counts. Any other is called flat, and can be tilted, puckered or even three-dimensional. Either may be a saddle. This method missed our own marks against measurements. In r²SCAN+rVV10, dimers' binding on metals had a median error of 47% (0.09 eV; always guessing the measured median gives 34%), too strong in 6 of 14, with the right sign in 10 of 11 changes over 0.1 eV. Lone atoms' binding, nearly all on metals, had a median error of 26% (0.53 eV; always guessing the measured median gives 15%), too strong in 21 of 26, with the right sign in 48 of 62 changes over 0.1 eV. Whether the flat cluster of six is the lower gave the observed wetting in 50 of 59 pairs, and wrongly said 'wets' in 9 and 'does not wet' in 0, while guessing that metals alone are wetted gets 50. No nitride, silica or passivated face was among these. The search can miss a form's lowest cluster, and the slab, its mesh or a sheet's cell can be too small. A search of twice the effort from another seed, on 25 random pairs whose surface mostly stays intact, ended over 0.1 eV lower for 8 of 129 structures and as much higher for 1 (by at most 1.2 eV, or 11% of that one's binding against free atoms). It found 6 forms that the first hadn't, and missed 3. With a denser mesh (and a metal one layer thicker) or a wider sheet, the binding per atom of 12 clusters of four against free atoms moved by at most 0.09 eV (2%). Heaped less flat moved by at most 0.11 eV (10% of its mean size), but for one case whose new search missed the lowest heap, by 2.0 eV."], "members": [{"member": "2 atoms", "note": "The surface reacts, and a lower structure may well have been missed.", "r²SCAN+rVV10": -0.73, "PBEsol": -0.68, "rev-vdW-DF2": -0.98}, {"member": "3 atoms", "note": "The surface reacts, and a lower structure may well have been missed.", "r²SCAN+rVV10": -1.27, "PBEsol": -1.15, "rev-vdW-DF2": -1.42}], "agreement": {"margin": 0.04, "all methods": {"on_each_member's_sign": {"agree": 2, "disagree": 0}, "on_each_pair's_order": {"agree": 1, "disagree": 0}}, "PBEsol against r²SCAN+rVV10": {"on_each_member's_sign": {"agree": 2, "disagree": 0}, "on_each_pair's_order": {"agree": 1, "disagree": 0}, "mean_difference": 0.085, "mean_absolute_difference_as_percent_of_the_mean_size": 8.5, "mean_absolute_difference_in_changes_between_members_as_percent_of_their_mean_size": 13.0}, "rev-vdW-DF2 against r²SCAN+rVV10": {"on_each_member's_sign": {"agree": 2, "disagree": 0}, "on_each_pair's_order": {"agree": 1, "disagree": 0}, "mean_difference": -0.2, "mean_absolute_difference_as_percent_of_the_mean_size": 20.0, "mean_absolute_difference_in_changes_between_members_as_percent_of_their_mean_size": 18.5}}}]}